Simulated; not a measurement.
{"formula": "LaNi3Si", "space_group": "P4mm", "property": "magnetic ground state among collinear orders", "method": {"name": "r²SCAN", "program": "dft", "known_error": "On metals of V to Ni other than oxides and halides in our tests, it told rightly whether a magnet has a net moment or is an antiferromagnet in 82 of 96, made strong magnets' net moments 14% too large on average, and gave moments to 13 of 22 that have no magnetic order. Its competing phases and elements may have used any of our builds. Put on one zero, their energies agreed within 0.13 meV per atom in nine of ten, but about one magnetic run in fifty ended in another state."}, "notes": ["The moments are spins alone, and a site's is that within a sphere whose radius is about 0.4 of its atom's shortest bond.", "A label such as Ni2 counts that element's sites, in the structure's order.", "Moments that are too large can reverse the polarisation's sign, as they do in iron.", "In our tests r²SCAN made most magnetic metals' net moments too large, a few by over half. A weak moment can be several times too large, and even a large one may not be real."], "caution": "Some of these results are doubtful; see the notes after them.", "structure": {"cell": {"a": 4.073, "c": 4.751}, "sites": [["La", "1a", 0, 0, 0], ["Ni", "1b", 0.5, 0.5, 0.1782], ["Ni", "2c", 0.5, 0, 0.4776], ["Si", "1b", 0.5, 0.5, 0.6975]], "relaxed_in": "r²SCAN", "starting_structure": "a guess, made by putting other elements into another crystal's structure, and relaxing or resizing it with learned potentials"}, "values": {"magnetic_order": "ferromagnetic", "kind_of_order_is_decided_in_this_method": false, "net_moment_μB_per_formula_unit": 0.55, "magnetisation_T": 0.081, "site_moments_μB": {"Ni2": 0.3}, "spin_polarisation_at_fermi_level_percent": -8, "list_of_orders": [{"order": "parallel spins", "energy_meV_per_magnetic_atom": 0}, {"order": "spins opposed in all of the Ni2–Ni2 pairs at 4.77 Å", "energy_meV_per_magnetic_atom": 3.6}, {"order": "no moments", "energy_meV_per_magnetic_atom": 6.3}]}, "ground_state": {"method": "r²SCAN", "program": "dft", "energy_above_hull_meV_per_atom": 64}, "notes_on_the_results": {"notes": ["By their coarse meshes of k-points, the list's energies can be several meV off.", "The polarisation is averaged over about 0.1 eV, and is negative since it favours the minority spin.", "The magnetic order is undecided, since the lowest states are too close to rank with confidence. One of them has opposed spins and no net moment, and the values are for another. DFT often gives a metal weak moments that the real one lacks, so this one's may not be real.", "This is the lowest state found from seven collinear starts. The list's distances and energies, per magnetic atom, are from rougher runs with fewer k-points, on the structure relaxed from parallel spins. With the full k-points, and relaxed only where that promised a gain, the best other state lies 2.3 meV per magnetic atom higher. The atoms that count as magnetic here are 2/3 of the Ni."]}}